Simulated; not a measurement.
{"series": "Adsorption of trimethylsilyl compounds, Me3SiX, on amorphous SiO₂ with 4.1 F per nm²", "what_changes": "the group X", "about": "These values are gathered from the members' own records, and the series may have further members that aren't given here. A pair of members is compared in the methods that have both. The methods disagree on it if two put it in opposite orders, each by more than any stated margin, and it's otherwise too close to tell if one is within that margin. Signs are counted likewise. A percentage is null where the mean size is within the margin. Agreement between methods doesn't show that they're right.", "quantities": [{"quantity": "adsorption energy, in eV", "methods_and_checks": ["Plane-wave PAW DFT, with one adsorbate in a periodic slab's cell. A learned potential proposed the poses, r²SCAN+rVV10 relaxed the best, and the other functionals took its lowest structure, which they relaxed again on metals and left as it was elsewhere, so another form may be lower in them. Each value is for the lowest structure found in which the adsorbate stays whole, counted from the clean slab and the free adsorbate, and is negative for binding. A member that reacted in every start, or in effect in its lowest structure, is missing. Reactions weren't searched for and no barrier was calculated, so a member with no remark on a lower product may be only metastable too. Members can also differ in their cell, as each one's coverage shows, and unlike surfaces in their slab's thickness and in how fully they're ended."], "members": [{"member": "SiMe3Cl", "note": "0.7 per nm²; no bond to the surface, reaching below the outermost atoms; counted from a metastable form of the clean slab; its class is unchecked against measurements", "r²SCAN+rVV10": -0.53, "rev-vdW-DF2": -0.48, "RPBE-D3": -0.51, "HSE06-D3": -0.66, "ωB97M-V": -0.58}, {"member": "SiMe3(OMe)", "note": "0.7 per nm²; no bond to the surface, reaching below the outermost atoms; counted from a metastable form of the clean slab; its class is unchecked against measurements", "r²SCAN+rVV10": -0.68, "rev-vdW-DF2": -0.58, "RPBE-D3": -0.58, "HSE06-D3": -0.72, "ωB97M-V": -0.76}, {"member": "SiMe3(OEt)", "note": "0.7 per nm²; no bond to the surface, reaching below the outermost atoms; counted from a metastable form of the clean slab; its class is unchecked against measurements", "r²SCAN+rVV10": -0.65, "rev-vdW-DF2": -0.55, "RPBE-D3": -0.57, "HSE06-D3": -0.73, "ωB97M-V": -0.73}, {"member": "SiMe3(NMe2)", "note": "0.7 per nm²; no bond to the surface, reaching below the outermost atoms; counted from a metastable form of the clean slab; its class is unchecked against measurements", "r²SCAN+rVV10": -0.66, "rev-vdW-DF2": -0.58, "RPBE-D3": -0.61, "HSE06-D3": -0.75, "ωB97M-V": -0.72}, {"member": "SiMe3(NEt2)", "note": "0.7 per nm²; no bond to the surface, reaching below the outermost atoms; counted from a metastable form of the clean slab; its class is unchecked against measurements", "r²SCAN+rVV10": -0.65, "rev-vdW-DF2": -0.57, "RPBE-D3": -0.63, "HSE06-D3": -0.76, "ωB97M-V": -0.72}, {"member": "SiMe3(NC4H8)", "note": "0.7 per nm²; no bond to the surface, reaching below the outermost atoms; counted from a metastable form of the clean slab; its class is unchecked against measurements", "r²SCAN+rVV10": -0.68, "rev-vdW-DF2": -0.59, "RPBE-D3": -0.64, "HSE06-D3": -0.79, "ωB97M-V": -0.76}, {"member": "SiMe3(NHSiMe3)", "note": "0.7 per nm²; no bond to the surface, reaching below the outermost atoms; counted from a metastable form of the clean slab; its class is unchecked against measurements", "r²SCAN+rVV10": -0.73, "rev-vdW-DF2": -0.61, "RPBE-D3": -0.66, "HSE06-D3": -0.87, "ωB97M-V": -0.82}], "agreement": {"margin": 0.05, "all methods": {"on_each_member's_sign": {"agree": 7, "disagree": 0}, "on_each_pair's_order": {"agree": 7, "disagree": 0, "too_close_to_tell": 14}}, "rev-vdW-DF2 against r²SCAN+rVV10": {"on_each_member's_sign": {"agree": 7, "disagree": 0}, "on_each_pair's_order": {"agree": 7, "disagree": 0, "too_close_to_tell": 14}, "mean_difference": 0.0886, "mean_absolute_difference_as_percent_of_the_mean_size": 13.5, "mean_absolute_difference_in_changes_between_members_as_percent_of_their_mean_size": 39.1}, "RPBE-D3 against r²SCAN+rVV10": {"on_each_member's_sign": {"agree": 7, "disagree": 0}, "on_each_pair's_order": {"agree": 7, "disagree": 0, "too_close_to_tell": 14}, "mean_difference": 0.0543, "mean_absolute_difference_as_percent_of_the_mean_size": 8.3, "mean_absolute_difference_in_changes_between_members_as_percent_of_their_mean_size": 56.5}, "HSE06-D3 against r²SCAN+rVV10": {"on_each_member's_sign": {"agree": 7, "disagree": 0}, "on_each_pair's_order": {"agree": 9, "disagree": 0, "too_close_to_tell": 12}, "mean_difference": -0.1, "mean_absolute_difference_as_percent_of_the_mean_size": 15.3, "mean_absolute_difference_in_changes_between_members_as_percent_of_their_mean_size": 60.9}, "ωB97M-V against r²SCAN+rVV10": {"on_each_member's_sign": {"agree": 7, "disagree": 0}, "on_each_pair's_order": {"agree": 9, "disagree": 0, "too_close_to_tell": 12}, "mean_difference": -0.0729, "mean_absolute_difference_as_percent_of_the_mean_size": 11.1, "mean_absolute_difference_in_changes_between_members_as_percent_of_their_mean_size": 24.6}}}]}